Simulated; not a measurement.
{"material": "Pnma Ir₃Si₄(100) on Pbcm TlF(001)", "family": "metals on semiconductors and insulators", "design": {"substrate": "TlF", "film": "Ir3Si4", "fit": 1}, "method": "One abrupt interface between two stoichiometric slabs in vacuum, at 0 K, with the film strained to the substrate. Indices are on the axes of each space group's standard setting. Each crystal was relaxed beforehand in r²SCAN+rVV10 in VASP. The learned potential PET-MAD ranked its faces and endings, and with D3 chose the arrangement, and but for magnetic metals and some other magnets set the film's thinning and inner displacements and each slab's far face, which DFT holds as they are. r²SCAN+rVV10 in our DFT code (PAW, 480 eV, dipole correction) relaxed up to 6 Å on each side of the interface, and the same atoms of each slab alone, for up to three pairs of endings. The values are those of the pair with the highest work of separation less the cost of its two cuts, which is the potential's less what the bare slabs gain in DFT. Band edges are those of the unstrained bulk crystals in HSE06, plus any spin–orbit shift from r²SCAN in VASP, lined up by the atoms' potentials in each slab's middle, and followed to the interface along any field there.", "check_against_measurements": {"summary": "The barriers were compared with published measurements on 249 pairs, whatever face was measured and with a pair's two barriers related by its measured gap, and were 0.45 eV off for electrons and 0.53 for holes (root mean square), with the largest misses on wide gaps. Their differences between two substrates under one metal beat predicting none, though for electrons only narrowly without the gaps of over 5 eV, but those between two metals on one substrate didn't: they were 0.44 eV off against 0.38, though 70% of those measured at 0.2 eV or more had the right sign. The works were compared with those of 62 pairs, mostly from liquid drops on ceramics or glass and then raised by 28% (the median by which the solid metals' calculated surface energies exceed their liquids' measured surface tensions), and were 0.76 J/m² too high on average, most of all on nitrides, SiC and diamond, and their differences were worse than predicting none (1.04 against 0.54 J/m²). The dipole is unchecked. Where two metals' barriers were calculated to differ by 0.65 eV or more, the measured difference was typically a third of that, so a ranking of metals is the calculation's, and may not hold in real contacts. The 25 electron barriers that were calculated at 0.6 eV or less, with 1.5 eV or more for holes, were 0.5 eV too low on average. About a fifth of the library was added after this comparison: most of its magnets, ordered alloys and semimetals, every crystal of over 24 atoms, and those with Pr, Nd or a noble gas. Eleven electron barriers with those metals, seven of them Cr's, were then 0.77 eV off, or 0.43 without Cr on BN, which was 2.2 eV too low. Three more were stopped unfinished.", "properties": {"electron barrier": {"bar": "missed, with an error in a change of substrate of 0.63 eV, against a bar of 0.40 and 1.31 for predicting no change", "least_change_taken_as_resolved": "0.65 eV"}, "hole barrier": {"bar": "missed, with an error in a change of substrate of 0.80 eV, against a bar of 0.40 and 1.71 for predicting no change", "least_change_taken_as_resolved": "0.8 eV"}}, "failed": {"a barrier's change between two metals on one substrate": "an error of 0.44 eV, against a bar of 0.40 and 0.38 for predicting no change", "work of separation": "an error in a change of 1.04 J/m², against a bar of 0.45 and 0.54 for predicting no change"}}, "known_limit": "Against measurements of liquid metals on crystals with a gap, this method's works of separation did worse than predicting no change. They are those of ideal, clean faces, and can be many times the measured ones, above all on diamond, SiC and nitrides.", "warnings": ["Only those faces of Ir₃Si₄ that have small cells were tried, so it may have one of lower energy.", "Nothing tests how far the two crystals would react in time, or whether this interface could be grown. Other faces, endings or oxygen contents can give very different values."], "caution": "Some of these results are doubtful; see the notes after them.", "substrate": {"formula": "TlF", "space_group": "Pbcm", "lattice_lengths_A": [6.046, 5.356, 5.044], "face": "(001)", "cells_in_the_ending": 1, "outer_planes_before_relaxing": "Tl₂F₂, Tl₂F₂ at 2.5 Å", "on_the_relaxed_bare_face": "each element's outermost atom lies at a depth of 0.0 Å for Tl and 0.1 Å for F", "hse06_gap_eV": 3.49, "r2scan_rvv10_gap_without_spin_orbit_coupling_eV": 3.12, "spin_orbit_coupling_included": true, "bare_ionisation_energy_eV": 6.34, "bare_electron_affinity_eV": 2.84}, "film": {"formula": "Ir3Si4", "space_group": "Pnma", "lattice_lengths_A": [18.859, 3.691, 5.79], "face": "(100)", "cells_in_the_ending": 1, "outer_planes_before_relaxing": "Si, Si at 1.0 Å, Ir₂ at 1.6 Å, Si at 2.6 Å", "on_the_relaxed_bare_face": "each element's outermost atom lies at a depth of 0.0 Å for Si and 1.5 Å for Ir", "note": "The lattice lengths are the unstrained crystal's, and the bare levels the strained film's.", "bare_work_function_eV": 4.57}, "fit": "3 cells of Ir₃Si₄(100) on 2 of TlF(001), with [001] along [100], in 64.8 Å² and 148 atoms; the film is strained by +4.4% and −3.3% in the plane and +0.2% along its normal", "values": {"electron_barrier_eV": 0.5, "hole_barrier_eV": 3.0, "work_of_separation_J_per_m2": 1.38, "shortest_distance_across_A": 1.64, "interface_dipole_eV": 1.24}, "standard_errors": {}, "definitions": {"electron_barrier_eV": "The substrate's conduction edge less the Fermi level.", "hole_barrier_eV": "The Fermi level less the substrate's valence edge.", "work_of_separation_J_per_m2": "The energy to part the interface into two relaxed slabs, with the film still strained.", "shortest_distance_across_A": "The shortest distance between an atom of the substrate and one of the film.", "interface_dipole_eV": "How far joining raises the film's levels against the substrate's, from where a common vacuum level puts them."}, "search": ["the learned potential PET-MAD, with D3's dispersion, relaxed 30 placings of 3 pairs of endings, and has a work of separation of 1.40 J/m² for this one", "TlF ends, before relaxing and in one cell of its face, in Tl₂F₂, Tl₂F₂ at 2.5 Å", "Ir₃Si₄ ends, before relaxing and in one cell of its face, in Si, Si at 1.0 Å, Ir₂ at 1.6 Å, Si at 2.6 Å"], "other_endings": ["in the same DFT with Ir₃Si₄ ending in Si, Ir at 0.3 Å, Ir at 1.5 Å, Si at 1.9 Å, which ranks 0.17 J/m² behind: electron barrier 0.56 eV, hole barrier 2.94 eV, dipole +1.34 eV and work of separation 1.20 J/m², with a bare work function of 4.74 eV for Ir₃Si₄ and Si–F nearest across (its joined cell's furthest atom, of Tl, moved 1.33 Å; less sure, for a rearranged joined cell and the start of a reaction or of mixing)", "in the same DFT with Ir₃Si₄ ending in Si, Ir₂ at 1.0 Å, Si at 1.6 Å, Si at 2.6 Å, which ranks 0.49 J/m² behind: electron barrier 1.35 eV, hole barrier 2.15 eV, dipole +0.59 eV and work of separation 1.16 J/m², with a bare work function of 4.78 eV for Ir₃Si₄ and Si–F nearest across (its joined cell's furthest atom, of Tl, moved 2.15 Å; less sure, for a rearranged joined cell)"], "bonding": "shortest distance across 1.64 Å (Si–F, the film's atom first); contacts within 1.17 times their covalent radii and 0.7 Å of both atoms' shortest: Si–F 4.6 per nm² at 1.64–1.65 Å", "structure": {"cell_A": [[0.0, 6.046, 0.0], [-10.711, 0.0, 0.0], [0.0, 0.0, 51.84]], "symbols": "Tl Tl F F Tl Tl F F Tl Tl F F Tl Tl F F Tl Tl F F Tl Tl F F Tl Tl F F Tl Tl F F Tl Tl F F Tl Tl F F Tl Tl F F Tl Tl F F Tl Tl F F Tl Tl F F Tl Tl F F Tl Tl F F Si Ir Ir Si Si Si Ir Ir Si Si Ir Ir Si Si Si Ir Ir Si Si Si Ir Ir Si Si Ir Ir Si Si Si Ir Ir Si Si Si Ir Ir Si Si Ir Ir Si Si Si Ir Ir Si Si Si Ir Ir Si Si Ir Ir Si Si Si Ir Ir Si Si Si Ir Ir Si Si Ir Ir Si Si Si Ir Ir Si Si Si Ir Ir Si Si Ir Ir Si Si", "substrate_atoms": 64, "positions_from_the_learned_potential_A": [[-2.69, 4.52, 6.56], [-5.36, 1.53, 6.55], [-5.11, 3.91, 6.68], [-2.43, 2.14, 6.68], [-2.76, 1.45, 9.12], [-0.09, 4.59, 9.13], [-0.28, 2.13, 9.06], [-2.97, 3.91, 9.07], [-2.61, 4.61, 11.68], [-5.29, 1.44, 11.68], [-5.02, 3.86, 11.68], [-2.34, 2.19, 11.68], [-2.75, 1.44, 14.2], [-0.07, 4.61, 14.2], [-0.34, 2.19, 14.2], [-3.01, 3.86, 14.2], [-2.61, 4.61, 16.73], [-5.29, 1.44, 16.73], [-5.02, 3.86, 16.73], [-2.34, 2.19, 16.73], [-2.75, 1.44, 19.25], [-0.07, 4.61, 19.25], [-0.34, 2.19, 19.25], [-3.01, 3.86, 19.25], [-2.65, 4.62, 21.82], [-5.18, 1.57, 21.76], [-5.03, 3.93, 21.75], [-2.44, 2.22, 21.76], [-2.93, 5.06, 25.69], [-10.11, 5.11, 25.57], [-10.15, 2.14, 25.9], [-2.94, 2.06, 25.88], [-8.04, 4.52, 6.56], [-0.01, 1.53, 6.55], [-10.47, 3.91, 6.68], [-7.79, 2.14, 6.68], [-8.11, 1.45, 9.12], [-5.44, 4.59, 9.13], [-5.64, 2.13, 9.06], [-8.32, 3.91, 9.07], [-7.96, 4.61, 11.68], [-10.64, 1.44, 11.68], [-10.37, 3.86, 11.68], [-7.7, 2.19, 11.68], [-8.1, 1.44, 14.2], [-5.43, 4.61, 14.2], [-5.69, 2.19, 14.2], [-8.37, 3.86, 14.2], [-7.96, 4.61, 16.73], [-10.64, 1.44, 16.73], [-10.37, 3.86, 16.73], [-7.7, 2.19, 16.73], [-8.1, 1.44, 19.25], [-5.43, 4.61, 19.25], [-5.69, 2.19, 19.25], [-8.37, 3.86, 19.25], [-8.02, 4.63, 21.82], [-0.1, 1.55, 21.73], [-10.47, 3.89, 21.72], [-7.66, 2.22, 21.68], [-8.24, 1.4, 23.94], [-6.43, 5.13, 25.63], [-6.4, 2.17, 25.91], [-8.29, 3.71, 24.15], [-2.92, 5.22, 45.29], [-1.14, 3.76, 44.9], [-2.92, 1.13, 43.85], [-1.14, 5.62, 43.5], [-1.14, 2.88, 42.76], [-2.92, 0.12, 41.75], [-1.14, 4.79, 41.17], [-2.92, 2.4, 41.11], [-1.14, 1.06, 40.07], [-2.92, 4.09, 39.4], [-1.14, 5.41, 38.34], [-2.92, 1.79, 38.28], [-1.14, 3.15, 37.72], [-2.92, 5.95, 36.73], [-2.92, 2.58, 35.95], [-1.14, 4.24, 35.6], [-2.92, 0.62, 34.42], [-1.14, 2.29, 34.07], [-1.14, 4.96, 33.29], [-2.93, 1.73, 32.28], [-1.14, 3.09, 31.75], [-2.92, 5.5, 31.72], [-1.13, 0.76, 30.62], [-2.92, 3.91, 29.92], [-1.16, 2.51, 28.94], [-2.92, 0.11, 28.93], [-1.14, 4.8, 28.13], [-2.93, 1.96, 27.51], [-6.49, 5.22, 45.29], [-4.71, 3.76, 44.9], [-6.49, 1.13, 43.85], [-4.71, 5.62, 43.5], [-4.71, 2.88, 42.76], [-6.49, 0.12, 41.75], [-4.71, 4.79, 41.17], [-6.5, 2.4, 41.11], [-4.71, 1.06, 40.07], [-6.49, 4.09, 39.4], [-4.71, 5.41, 38.34], [-6.49, 1.79, 38.28], [-4.71, 3.15, 37.72], [-6.49, 5.95, 36.73], [-6.49, 2.58, 35.95], [-4.71, 4.24, 35.6], [-6.49, 0.62, 34.42], [-4.71, 2.29, 34.07], [-4.71, 4.96, 33.29], [-6.5, 1.73, 32.28], [-4.72, 3.09, 31.75], [-6.5, 5.49, 31.71], [-4.71, 0.76, 30.62], [-6.5, 3.9, 29.89], [-4.69, 2.51, 28.94], [-6.5, 0.11, 28.91], [-4.7, 4.8, 28.14], [-6.47, 1.99, 27.54], [-10.06, 5.22, 45.29], [-8.28, 3.76, 44.9], [-10.06, 1.13, 43.85], [-8.28, 5.62, 43.5], [-8.28, 2.88, 42.76], [-10.06, 0.12, 41.75], [-8.28, 4.79, 41.17], [-10.07, 2.4, 41.11], [-8.28, 1.06, 40.07], [-10.06, 4.09, 39.4], [-8.28, 5.41, 38.34], [-10.06, 1.79, 38.28], [-8.28, 3.15, 37.72], [-10.06, 5.95, 36.73], [-10.06, 2.58, 35.95], [-8.28, 4.24, 35.6], [-10.07, 0.62, 34.42], [-8.28, 2.29, 34.07], [-8.28, 4.96, 33.29], [-10.06, 1.73, 32.28], [-8.28, 3.09, 31.74], [-10.06, 5.49, 31.71], [-8.28, 0.76, 30.6], [-10.06, 3.9, 29.89], [-8.28, 2.51, 28.91], [-10.06, 0.1, 28.91], [-8.28, 4.8, 28.07], [-10.09, 1.98, 27.53]], "relaxed_positions_A": [[-2.69, 4.52, 6.56], [-5.36, 1.53, 6.55], [-5.11, 3.91, 6.68], [-2.43, 2.14, 6.68], [-2.76, 1.45, 9.12], [-0.09, 4.59, 9.13], [-0.28, 2.13, 9.06], [-2.97, 3.91, 9.07], [-2.61, 4.61, 11.68], [-5.29, 1.44, 11.68], [-5.02, 3.86, 11.68], [-2.34, 2.19, 11.68], [-2.75, 1.44, 14.2], [-0.07, 4.61, 14.2], [-0.34, 2.19, 14.2], [-3.01, 3.86, 14.2], [-2.61, 4.61, 16.73], [-5.29, 1.44, 16.73], [-5.02, 3.86, 16.73], [-2.34, 2.19, 16.73], [-2.75, 1.44, 19.25], [-0.07, 4.61, 19.25], [-0.34, 2.19, 19.25], [-3.01, 3.86, 19.25], [-2.64, 4.63, 21.81], [-5.17, 1.55, 21.78], [-5.02, 3.92, 21.72], [-2.43, 2.23, 21.72], [-2.93, 5.07, 25.69], [-10.06, 5.02, 25.56], [-10.19, 2.03, 25.86], [-2.93, 2.0, 25.86], [-8.04, 4.52, 6.56], [-0.01, 1.53, 6.55], [-10.47, 3.91, 6.68], [-7.79, 2.14, 6.68], [-8.11, 1.45, 9.12], [-5.44, 4.59, 9.13], [-5.64, 2.13, 9.06], [-8.32, 3.91, 9.07], [-7.96, 4.61, 11.68], [-10.64, 1.44, 11.68], [-10.37, 3.86, 11.68], [-7.7, 2.19, 11.68], [-8.1, 1.44, 14.2], [-5.43, 4.61, 14.2], [-5.69, 2.19, 14.2], [-8.37, 3.86, 14.2], [-7.96, 4.61, 16.73], [-10.64, 1.44, 16.73], [-10.37, 3.86, 16.73], [-7.7, 2.19, 16.73], [-8.1, 1.44, 19.25], [-5.43, 4.61, 19.25], [-5.69, 2.19, 19.25], [-8.37, 3.86, 19.25], [-8.01, 4.61, 21.81], [-0.11, 1.56, 21.74], [-10.46, 3.89, 21.69], [-7.65, 2.2, 21.65], [-8.23, 1.33, 23.92], [-6.45, 5.07, 25.61], [-6.36, 2.08, 25.87], [-8.3, 3.62, 24.08], [-2.92, 5.26, 45.27], [-1.14, 3.8, 44.88], [-2.92, 1.17, 43.83], [-1.14, 5.66, 43.49], [-1.13, 2.92, 42.75], [-2.92, 0.16, 41.73], [-1.14, 4.83, 41.15], [-2.92, 2.44, 41.09], [-1.14, 1.1, 40.06], [-2.92, 4.13, 39.38], [-1.14, 5.45, 38.33], [-2.92, 1.83, 38.27], [-1.14, 3.19, 37.71], [-2.92, 5.99, 36.71], [-2.92, 2.62, 35.93], [-1.13, 4.28, 35.58], [-2.92, 0.66, 34.4], [-1.14, 2.33, 34.06], [-1.14, 5.0, 33.28], [-2.92, 1.76, 32.27], [-1.13, 3.12, 31.73], [-2.92, 5.53, 31.7], [-1.14, 0.79, 30.6], [-2.92, 3.9, 29.92], [-1.15, 2.56, 28.88], [-2.92, 0.1, 28.9], [-1.13, 4.84, 28.15], [-2.92, 1.97, 27.5], [-6.49, 5.26, 45.27], [-4.71, 3.8, 44.88], [-6.49, 1.17, 43.83], [-4.71, 5.66, 43.49], [-4.71, 2.92, 42.75], [-6.49, 0.16, 41.73], [-4.71, 4.83, 41.15], [-6.49, 2.44, 41.09], [-4.71, 1.1, 40.06], [-6.49, 4.13, 39.38], [-4.71, 5.45, 38.33], [-6.49, 1.83, 38.27], [-4.71, 3.19, 37.71], [-6.49, 5.99, 36.71], [-6.49, 2.62, 35.93], [-4.71, 4.28, 35.58], [-6.49, 0.66, 34.4], [-4.71, 2.33, 34.06], [-4.71, 5.0, 33.28], [-6.49, 1.76, 32.27], [-4.71, 3.12, 31.73], [-6.5, 5.52, 31.69], [-4.71, 0.79, 30.59], [-6.5, 3.9, 29.9], [-4.69, 2.56, 28.89], [-6.5, 0.11, 28.9], [-4.71, 4.84, 28.14], [-6.46, 1.98, 27.51], [-10.06, 5.26, 45.27], [-8.28, 3.8, 44.88], [-10.06, 1.17, 43.83], [-8.28, 5.66, 43.49], [-8.28, 2.92, 42.75], [-10.06, 0.16, 41.73], [-8.28, 4.83, 41.15], [-10.06, 2.44, 41.09], [-8.28, 1.1, 40.06], [-10.06, 4.13, 39.38], [-8.28, 5.45, 38.33], [-10.06, 1.83, 38.27], [-8.28, 3.19, 37.71], [-10.06, 5.99, 36.71], [-10.06, 2.62, 35.93], [-8.28, 4.28, 35.58], [-10.06, 0.66, 34.4], [-8.28, 2.33, 34.06], [-8.28, 5.0, 33.28], [-10.06, 1.76, 32.27], [-8.28, 3.11, 31.72], [-10.06, 5.53, 31.7], [-8.28, 0.8, 30.58], [-10.06, 3.9, 29.91], [-8.28, 2.56, 28.84], [-10.06, 0.11, 28.9], [-8.28, 4.85, 28.09], [-10.09, 1.97, 27.5]], "largest_force_eV_per_A": 0.035}, "notes_on_the_results": {"warnings": ["The joined cell has rearranged, moving an atom of Tl in TlF by 2.8 Å, and another search could end elsewhere."]}, "run_times": ["structure search with the learned potential PET-MAD and D3 (148 atoms): 318 s on 16 vCPUs (AMD EPYC).", "r²SCAN+rVV10 potentials and edges of a bulk crystal in our DFT code (8 atoms): 4 s on 16 vCPUs (AMD EPYC).", "HSE06 band edges of a bulk crystal in our DFT code (8 atoms): 8 s on 16 vCPUs (AMD EPYC).", "r²SCAN+rVV10 relaxation of a slab in our DFT code, 8 runs (64 to 148 atoms): 39 to 1,840 s each on 16 vCPUs (AMD EPYC).", "r²SCAN+rVV10 single point of a slab in our DFT code, 3 runs (148 atoms): 261 to 438 s each on 60 vCPUs (Intel Xeon).", "r²SCAN+rVV10 single point of a slab in our DFT code, 4 runs (64 to 84 atoms): 55 to 162 s each on 16 vCPUs (AMD EPYC, Intel Xeon)."]}